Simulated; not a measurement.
{"material": "Ia-3 Sc₂O₃(100) on I-43d Sc₄C₃(100)", "family": "junctions of semiconductors and insulators", "design": {"substrate": "Sc4C3", "film": "Sc2O3", "fit": 1}, "method": "One abrupt interface between two stoichiometric slabs in vacuum, at 0 K, with the film strained to the substrate. Indices are on the axes of each space group's standard setting. Each crystal was relaxed beforehand in r²SCAN+rVV10 in VASP. The learned potential PET-MAD ranked its faces and endings, and with D3 chose the arrangement, and but for magnetic metals and some other magnets set the film's thinning and inner displacements and each slab's far face, which DFT holds as they are. r²SCAN+rVV10 in our DFT code (PAW, 480 eV, dipole correction) relaxed up to 6 Å on each side of the interface, and the same atoms of each slab alone, for up to three pairs of endings. The values are those of the pair with the highest work of separation less the cost of its two cuts, which is the potential's less what the bare slabs gain in DFT. Band edges are those of the unstrained bulk crystals in HSE06, plus any spin–orbit shift from r²SCAN in VASP, lined up by the atoms' potentials in each slab's middle, and followed to the interface along any field there.", "check_against_measurements": {"summary": "The valence offsets were compared with published measurements on 103 pairs, whatever face was measured, and the conduction offsets on 40, many of them derived from measured gaps. They were 0.91 and 0.93 eV off (root mean square). Half of the valence offsets were within 0.38 eV, but 19 missed by over 1 eV, and the worst by 3.9 eV. Sorted afterwards, those with a face that is said to be made neutral by a partly filled plane, or with a warning of a field, did no better than predicting no change, and those with a gap of over 6 eV were about 1.2 eV off. The work and the dipole are unchecked. About a fifth of the library was added after this comparison: most of its magnets, ordered alloys and semimetals, every crystal of over 24 atoms, and those with Pr, Nd or a noble gas.", "properties": {"valence offset": {"bar": "missed, with a mean error in a change of 0.92 eV, against a bar of 0.35 and 1.76 for predicting no change", "least_change_taken_as_resolved": "0.95 eV"}, "conduction offset": {"bar": "missed, with a mean error in a change of 0.70 eV, against a bar of 0.35 and 1.42 for predicting no change", "least_change_taken_as_resolved": "0.95 eV"}}}, "warnings": ["Only those faces of Sc₂O₃ that have small cells were tried, so it may have one of lower energy.", "Nothing tests how far the two crystals would react in time, or whether this interface could be grown. Other faces, endings or oxygen contents can give very different values."], "caution": "Some of these results are doubtful; see the notes after them.", "substrate": {"formula": "Sc4C3", "space_group": "I-43d", "lattice_lengths_A": [7.194, 7.194, 7.194], "face": "(100)", "cells_in_the_ending": 1, "outer_planes_before_relaxing": "C, Sc₂ at 0.4 Å, C at 0.9 Å, Sc₂ at 1.4 Å (the cut goes through a plane of C₂, and leaves it partly filled, with C)", "on_the_relaxed_bare_face": "each element's outermost atom lies at a depth of 0.0 Å for Sc and 0.6 Å for C", "hse06_gap_eV": 0.97, "r2scan_rvv10_gap_without_spin_orbit_coupling_eV": 0.53, "spin_orbit_coupling_included": false, "bare_ionisation_energy_eV": 2.89, "bare_electron_affinity_eV": 1.92}, "film": {"formula": "Sc2O3", "space_group": "Ia-3", "lattice_lengths_A": [9.841, 9.841, 9.841], "face": "(100)", "cells_in_the_ending": 1, "outer_planes_before_relaxing": "O₂, Sc₂ at 1.2 Å, Sc₂ at 1.5 Å, O₆ at 2.3 Å (the cut goes through a plane of O₈, and leaves it partly filled, with O₂)", "on_the_relaxed_bare_face": "each element's outermost atom lies at a depth of 0.0 Å for O and 1.0 Å for Sc", "note": "The lattice lengths are the unstrained crystal's, and the bare levels the strained film's.", "hse06_gap_eV": 5.69, "r2scan_rvv10_gap_without_spin_orbit_coupling_eV": 4.42, "spin_orbit_coupling_included": false, "bare_ionisation_energy_eV": 7.97, "bare_electron_affinity_eV": 2.29}, "fit": "1 cell of Sc₂O₃(100) on 2 of Sc₄C₃(100), with [001] along [01-1], in 103.5 Å² and 342 atoms; the film is strained by +3.4% and +3.4% in the plane and −3.0% along its normal", "values": {"valence_offset_eV": -4.47, "conduction_offset_eV": 0.25, "work_of_separation_J_per_m2": 2.84, "shortest_distance_across_A": 1.99, "interface_dipole_eV": 0.61, "alignment": "straddling (type I), with the lower conduction edge in Sc₄C₃ and the higher valence edge in Sc₄C₃"}, "standard_errors": {}, "definitions": {"valence_offset_eV": "The film's valence edge less the substrate's.", "conduction_offset_eV": "The film's conduction edge less the substrate's.", "work_of_separation_J_per_m2": "The energy to part the interface into two relaxed slabs, with the film still strained.", "shortest_distance_across_A": "The shortest distance between an atom of the substrate and one of the film.", "interface_dipole_eV": "How far joining raises the film's levels against the substrate's, from where a common vacuum level puts them."}, "search": ["the learned potential PET-MAD, with D3's dispersion, relaxed 96 placings of 2 pairs of endings, and has a work of separation of 3.01 J/m² for this one", "Sc₄C₃ ends, before relaxing and in one cell of its face, in C, Sc₂ at 0.4 Å, C at 0.9 Å, Sc₂ at 1.4 Å (the cut goes through a plane of C₂, and leaves it partly filled, with C)", "Sc₂O₃ ends, before relaxing and in one cell of its face, in O₂, Sc₂ at 1.2 Å, Sc₂ at 1.5 Å, O₆ at 2.3 Å (the cut goes through a plane of O₈, and leaves it partly filled, with O₂)"], "other_endings": ["in the same DFT with Sc₂O₃ ending in O, Sc₂ at 1.2 Å, Sc₂ at 1.5 Å, O₇ at 2.3 Å (the cut goes through a plane of O₈, and leaves it partly filled, with O), which ranks 0.26 J/m² behind: valence offset −4.47 eV, conduction offset +0.25 eV, dipole −0.78 eV and work of separation 2.69 J/m², with a bare ionisation energy of 6.57 eV for Sc₂O₃ and O–Sc nearest across (its joined cell's furthest atom, of O, moved 2.42 Å; less sure, for a field in a slab, states deep in a bare slab's gap, a rearranged joined cell, a rearranged bare slab and the start of a reaction or of mixing)"], "bonding": "shortest distance across 1.99 Å (O–Sc, the film's atom first); contacts within 1.17 times their covalent radii and 0.7 Å of both atoms' shortest: O–Sc 10.6 per nm² at 1.99–2.16 Å, Sc–C 5.8 per nm² at 2.23–2.44 Å", "structure": {"cell_A": [[7.194, 7.194, 0.0], [-7.194, 7.194, 0.0], [0.0, 0.0, 57.6]], "symbols": "C Sc Sc C Sc Sc C C Sc Sc C Sc Sc C C Sc Sc C Sc Sc C C Sc Sc C Sc Sc C C Sc Sc C Sc Sc C C Sc Sc C Sc Sc C C Sc Sc C Sc Sc C C Sc Sc C Sc Sc C C Sc Sc C Sc Sc C C Sc Sc C Sc Sc C C Sc Sc C Sc Sc C C Sc Sc C Sc Sc C C Sc Sc C Sc Sc C C Sc Sc C Sc Sc C C Sc Sc C Sc Sc C C Sc Sc C Sc Sc C C Sc Sc C Sc Sc C C Sc Sc C Sc Sc C C Sc Sc C Sc Sc C C Sc Sc C Sc Sc C C Sc Sc C Sc Sc C C Sc Sc C Sc Sc C C Sc Sc C Sc Sc C C Sc Sc C Sc Sc C C Sc Sc C Sc Sc C C Sc Sc C Sc Sc C O O Sc Sc Sc Sc O O O O O O O O O O Sc Sc Sc Sc Sc Sc Sc Sc O O O O O O O O O O O O Sc Sc Sc Sc Sc Sc Sc Sc O O O O O O O O O O O O Sc Sc Sc Sc Sc Sc Sc Sc O O O O O O O O O O O O Sc Sc Sc Sc Sc Sc Sc Sc O O O O O O O O O O O O Sc Sc Sc Sc Sc Sc Sc Sc O O O O O O O O O O O O Sc Sc Sc Sc Sc Sc Sc Sc O O O O O O O O O O O O Sc Sc Sc Sc Sc Sc Sc Sc O O O O O O O O O O Sc Sc Sc Sc O O", "substrate_atoms": 182, "positions_from_the_learned_potential_A": [[-0.83, 4.83, 7.59], [4.6, 5.8, 7.05], [-0.94, 9.75, 7.52], [-2.01, 7.77, 7.93], [-4.17, 7.7, 8.55], [0.07, 6.89, 8.2], [2.95, 5.46, 8.72], [0.98, 1.9, 8.55], [-3.79, 10.52, 9.15], [0.57, 4.15, 9.18], [-1.71, 10.73, 9.93], [5.12, 5.69, 10.06], [-1.52, 8.6, 10.23], [-3.69, 8.23, 10.6], [0.06, 6.43, 10.43], [1.33, 1.52, 10.84], [2.22, 5.86, 10.91], [1.81, 3.69, 11.31], [-0.4, 11.14, 11.96], [-3.25, 10.46, 11.98], [-0.83, 8.98, 12.38], [4.54, 5.43, 12.3], [-0.36, 14.03, 12.68], [-3.24, 7.56, 12.68], [-5.4, 7.19, 13.22], [1.44, 2.16, 13.76], [2.16, 5.03, 13.76], [0.0, 4.5, 14.12], [-3.6, 9.89, 14.12], [-2.16, 12.23, 14.48], [-1.44, 9.35, 14.48], [-1.8, 7.19, 15.02], [-3.96, 7.56, 15.56], [0.36, 6.83, 15.56], [2.7, 5.4, 15.92], [0.9, 1.8, 15.92], [-3.96, 10.43, 16.28], [0.36, 3.96, 16.28], [-1.8, 10.79, 16.82], [5.03, 5.76, 17.36], [-1.44, 8.63, 17.36], [-3.6, 8.09, 17.72], [-0.0, 6.29, 17.72], [-5.76, 8.63, 18.08], [2.16, 5.76, 18.08], [1.8, 3.6, 18.62], [-0.36, 11.15, 19.16], [-3.24, 10.43, 19.16], [-0.9, 8.99, 19.52], [4.5, 5.4, 19.52], [-0.36, 14.03, 19.88], [-3.24, 7.56, 19.88], [-5.4, 7.19, 20.42], [1.44, 2.16, 20.95], [2.16, 5.03, 20.95], [0.0, 4.5, 21.31], [-3.6, 9.89, 21.31], [-2.16, 12.23, 21.68], [-1.44, 9.35, 21.68], [-1.8, 7.19, 22.21], [-3.96, 7.56, 22.75], [0.36, 6.83, 22.75], [2.7, 5.4, 23.11], [0.9, 1.8, 23.11], [-3.96, 10.43, 23.47], [0.36, 3.96, 23.47], [-1.8, 10.79, 24.01], [5.03, 5.76, 24.55], [-1.44, 8.63, 24.55], [-3.59, 8.05, 24.93], [0.03, 6.35, 24.92], [-5.74, 8.61, 25.27], [2.11, 5.76, 25.26], [1.8, 3.59, 25.9], [-0.39, 11.11, 26.38], [-3.24, 10.43, 26.35], [-1.0, 8.97, 26.68], [4.69, 5.36, 26.74], [6.78, 6.89, 27.12], [-3.2, 7.43, 27.12], [-5.41, 7.11, 27.34], [1.5, 2.13, 28.13], [2.07, 4.95, 28.17], [0.16, 3.94, 28.7], [-3.66, 10.09, 28.57], [-2.11, 12.23, 28.9], [-1.6, 9.36, 28.72], [-1.75, 7.23, 29.27], [-3.67, 7.3, 30.34], [-0.05, 7.5, 30.71], [-5.43, 7.13, 28.78], [-0.83, 12.03, 7.59], [-2.6, 5.8, 7.05], [-0.94, 2.55, 7.52], [5.19, 7.77, 7.93], [3.02, 7.7, 8.55], [0.07, 14.08, 8.2], [-4.24, 5.46, 8.72], [0.98, 9.09, 8.55], [3.4, 10.52, 9.15], [0.57, 11.35, 9.18], [-1.71, 3.53, 9.93], [-2.08, 5.69, 10.06], [5.67, 8.6, 10.23], [3.5, 8.23, 10.6], [0.06, 13.63, 10.43], [1.33, 8.72, 10.84], [-4.97, 5.86, 10.91], [1.81, 10.88, 11.31], [-0.4, 3.94, 11.96], [-3.25, 3.26, 11.98], [-0.83, 1.78, 12.38], [-2.65, 5.43, 12.3], [-0.36, 6.83, 12.68], [3.96, 7.56, 12.68], [1.8, 7.19, 13.22], [1.44, 9.35, 13.76], [2.16, 12.23, 13.76], [0.0, 11.69, 14.12], [3.6, 9.89, 14.12], [-2.16, 5.03, 14.48], [-1.44, 2.16, 14.48], [5.4, 7.19, 15.02], [3.24, 7.56, 15.56], [0.36, 14.03, 15.56], [-4.5, 5.4, 15.92], [0.9, 8.99, 15.92], [3.24, 10.43, 16.28], [0.36, 11.15, 16.28], [-1.8, 3.6, 16.82], [-2.16, 5.76, 17.36], [5.76, 8.63, 17.36], [3.6, 8.09, 17.72], [-0.0, 13.49, 17.72], [1.44, 8.63, 18.08], [-5.03, 5.76, 18.08], [1.8, 10.79, 18.62], [-0.36, 3.96, 19.16], [3.96, 10.43, 19.16], [-0.9, 1.8, 19.52], [-2.7, 5.4, 19.52], [-0.36, 6.83, 19.88], [3.96, 7.56, 19.88], [1.8, 7.19, 20.42], [1.44, 9.35, 20.95], [2.16, 12.23, 20.95], [0.0, 11.69, 21.31], [3.6, 9.89, 21.31], [-2.16, 5.03, 21.68], [-1.44, 2.16, 21.68], [5.4, 7.19, 22.21], [3.24, 7.56, 22.75], [-6.83, 6.83, 22.75], [-4.5, 5.4, 23.11], [0.9, 8.99, 23.11], [3.24, 10.43, 23.47], [0.36, 11.15, 23.47], [-1.8, 3.6, 24.01], [-2.16, 5.76, 24.55], [5.76, 8.63, 24.55], [3.57, 8.09, 24.89], [-0.03, 13.56, 24.9], [1.44, 8.66, 25.29], [-5.11, 5.81, 25.27], [1.75, 10.85, 25.83], [-0.37, 3.91, 26.39], [-3.27, 3.33, 26.35], [-1.04, 1.77, 26.68], [-2.38, 5.4, 26.73], [-0.33, 6.9, 27.13], [3.99, 7.48, 26.96], [1.89, 7.14, 27.63], [1.5, 9.25, 28.4], [1.97, 12.12, 28.14], [-0.05, 11.21, 28.78], [3.42, 10.34, 28.46], [-1.95, 5.01, 28.87], [-1.6, 2.19, 28.78], [5.43, 7.22, 29.26], [3.27, 7.28, 29.84], [0.06, 14.26, 30.41], [1.86, 8.61, 30.64], [1.83, 7.29, 50.55], [5.23, 7.31, 50.54], [6.7, 7.09, 49.39], [0.36, 7.51, 49.4], [-3.66, 7.3, 49.02], [3.53, 7.3, 49.52], [-1.61, 6.9, 48.83], [3.59, 5.36, 48.53], [3.46, 9.24, 48.53], [-5.73, 7.69, 48.83], [0.02, 9.25, 48.51], [-0.16, 12.54, 48.51], [5.41, 7.37, 47.87], [-3.48, 8.88, 47.95], [1.65, 7.22, 47.88], [-3.85, 5.71, 47.95], [1.78, 9.19, 47.36], [5.28, 5.4, 47.37], [-5.39, 8.97, 47.17], [-1.95, 5.62, 47.17], [1.39, 12.86, 47.25], [2.18, 5.45, 47.15], [-1.52, 8.93, 47.25], [4.88, 9.14, 47.16], [-1.93, 10.73, 46.38], [-0.16, 1.89, 46.44], [1.79, 11.05, 46.38], [0.02, 5.51, 46.43], [-5.19, 7.39, 46.0], [-2.14, 7.2, 46.0], [3.35, 8.79, 45.91], [3.71, 5.81, 45.91], [-2.13, 3.81, 46.09], [-0.16, 12.89, 45.8], [0.02, 8.9, 45.81], [1.99, 3.59, 46.09], [-0.07, 3.7, 45.32], [-0.07, 10.89, 45.2], [3.82, 3.95, 44.88], [-0.3, 7.05, 44.88], [3.23, 10.65, 44.88], [0.16, 0.35, 44.88], [3.53, 7.3, 44.47], [-3.67, 7.3, 44.51], [5.56, 7.17, 43.89], [-3.54, 5.26, 43.89], [-3.79, 9.33, 43.89], [1.49, 7.42, 43.89], [1.42, 10.8, 43.75], [-1.56, 10.99, 43.75], [0.03, 2.21, 43.75], [-0.17, 5.19, 43.75], [-1.81, 7.43, 43.36], [3.66, 9.15, 43.36], [-5.52, 7.16, 43.36], [3.39, 5.44, 43.36], [1.73, 1.9, 42.5], [-1.87, 5.5, 42.5], [1.73, 9.1, 42.5], [5.32, 5.5, 42.5], [1.48, 5.75, 42.5], [-5.21, 5.25, 42.5], [-1.62, 1.65, 42.5], [-2.12, 9.35, 42.5], [-1.93, 3.57, 41.63], [-0.2, 9.04, 41.63], [1.79, 3.83, 41.64], [0.06, 12.75, 41.64], [2.04, 7.39, 41.24], [5.01, 7.2, 41.25], [-3.77, 8.78, 41.24], [-3.56, 5.81, 41.24], [-2.1, 11.02, 41.11], [-0.19, 5.74, 41.11], [0.05, 1.66, 41.11], [1.96, 10.77, 41.11], [-0.07, 10.9, 40.46], [-0.07, 3.7, 40.46], [-3.41, 3.96, 40.11], [6.86, 7.04, 40.11], [3.27, 3.44, 40.11], [0.19, 7.56, 40.11], [-3.67, 7.3, 39.76], [3.53, 7.3, 39.76], [-1.63, 7.17, 39.12], [3.65, 5.26, 39.12], [3.41, 9.33, 39.12], [-5.7, 7.42, 39.12], [1.42, 3.6, 38.98], [-1.56, 3.8, 38.98], [0.03, 9.41, 38.98], [-0.17, 12.38, 38.98], [5.38, 7.43, 38.59], [-3.53, 9.15, 38.59], [1.67, 7.16, 38.59], [-3.8, 5.44, 38.59], [1.73, 9.1, 37.73], [5.33, 5.5, 37.72], [1.73, 1.9, 37.73], [-1.87, 5.5, 37.73], [-5.72, 5.75, 37.73], [1.98, 5.25, 37.73], [-1.62, 8.85, 37.73], [-2.12, 2.15, 37.73], [-1.93, 10.76, 36.86], [-0.2, 1.84, 36.86], [1.79, 11.03, 36.86], [0.06, 5.56, 36.86], [-5.15, 7.39, 36.47], [-2.18, 7.2, 36.47], [3.42, 8.78, 36.47], [3.63, 5.81, 36.47], [-2.1, 3.82, 36.34], [-0.19, 12.93, 36.34], [0.05, 8.86, 36.34], [1.96, 3.57, 36.33], [-0.09, 3.71, 35.75], [-0.04, 10.89, 35.74], [3.78, 3.95, 35.42], [-0.33, 7.05, 35.38], [3.27, 10.63, 35.37], [0.2, 0.35, 35.4], [3.53, 7.31, 34.95], [-3.66, 7.31, 35.07], [5.55, 7.14, 34.17], [-3.57, 5.31, 34.38], [-3.8, 9.33, 34.37], [1.52, 7.41, 34.16], [1.41, 10.81, 34.28], [-1.55, 10.98, 34.19], [0.11, 2.16, 34.29], [-0.11, 5.24, 34.32], [-1.82, 7.46, 33.86], [3.64, 9.13, 33.76], [-5.54, 7.17, 33.85], [3.42, 5.42, 33.77], [1.72, 1.86, 33.05], [-1.93, 5.53, 33.0], [1.66, 9.15, 32.93], [-1.82, 12.56, 33.02], [1.43, 5.58, 33.13], [-5.19, 5.33, 33.06], [-1.52, 1.78, 33.09], [-2.16, 9.31, 33.01], [-1.55, 3.66, 32.73], [-0.36, 9.06, 32.11], [1.7, 3.75, 32.13], [-0.04, 12.83, 31.93], [-3.79, 8.8, 31.73], [-3.59, 5.77, 31.67], [-2.12, 11.08, 31.48], [-0.09, 5.77, 31.71], [0.04, 1.57, 31.6], [1.82, 10.97, 31.83], [0.01, 10.88, 31.0], [-0.11, 3.74, 31.06], [3.29, 10.43, 30.64], [3.23, 3.45, 30.73], [3.11, 5.33, 29.95], [-1.96, 3.49, 30.34]], "relaxed_positions_A": [[-0.83, 4.83, 7.59], [4.6, 5.8, 7.05], [-0.94, 9.75, 7.52], [-2.01, 7.77, 7.93], [-4.17, 7.7, 8.55], [0.07, 6.89, 8.2], [2.95, 5.46, 8.72], [0.98, 1.9, 8.55], [-3.79, 10.52, 9.15], [0.57, 4.15, 9.18], [-1.71, 10.73, 9.93], [5.12, 5.69, 10.06], [-1.52, 8.6, 10.23], [-3.69, 8.23, 10.6], [0.06, 6.43, 10.43], [1.33, 1.52, 10.84], [2.22, 5.86, 10.91], [1.81, 3.69, 11.31], [-0.4, 11.14, 11.96], [-3.25, 10.46, 11.98], [-0.83, 8.98, 12.38], [4.54, 5.43, 12.3], [-0.36, 14.03, 12.68], [-3.24, 7.56, 12.68], [-5.4, 7.19, 13.22], [1.44, 2.16, 13.76], [2.16, 5.03, 13.76], [0.0, 4.5, 14.12], [-3.6, 9.89, 14.12], [-2.16, 12.23, 14.48], [-1.44, 9.35, 14.48], [-1.8, 7.19, 15.02], [-3.96, 7.56, 15.56], [0.36, 6.83, 15.56], [2.7, 5.4, 15.92], [0.9, 1.8, 15.92], [-3.96, 10.43, 16.28], [0.36, 3.96, 16.28], [-1.8, 10.79, 16.82], [5.03, 5.76, 17.36], [-1.44, 8.63, 17.36], [-3.6, 8.09, 17.72], [0.0, 6.29, 17.72], [-5.76, 8.63, 18.08], [2.16, 5.76, 18.08], [1.8, 3.6, 18.62], [-0.36, 11.15, 19.16], [-3.24, 10.43, 19.16], [-0.9, 8.99, 19.52], [4.5, 5.4, 19.52], [-0.36, 14.03, 19.88], [-3.24, 7.56, 19.88], [-5.4, 7.19, 20.42], [1.44, 2.16, 20.95], [2.16, 5.03, 20.95], [0.0, 4.5, 21.31], [-3.6, 9.89, 21.31], [-2.16, 12.23, 21.68], [-1.44, 9.35, 21.68], [-1.8, 7.19, 22.21], [-3.96, 7.56, 22.75], [0.36, 6.83, 22.75], [2.7, 5.4, 23.11], [0.9, 1.8, 23.11], [-3.96, 10.43, 23.47], [0.36, 3.96, 23.47], [-1.8, 10.79, 24.01], [5.03, 5.76, 24.55], [-1.44, 8.63, 24.55], [-3.58, 8.02, 24.95], [-0.02, 6.27, 24.88], [-5.73, 8.63, 25.26], [2.12, 5.77, 25.28], [1.84, 3.58, 25.84], [-0.32, 11.12, 26.39], [-3.23, 10.43, 26.35], [-0.89, 8.99, 26.65], [4.67, 5.36, 26.74], [6.77, 6.91, 27.07], [-3.26, 7.37, 27.23], [-5.44, 6.98, 27.38], [1.54, 2.11, 28.14], [2.12, 5.05, 28.24], [0.26, 3.95, 28.74], [-3.61, 10.05, 28.6], [-2.05, 12.26, 28.85], [-1.53, 9.37, 28.67], [-1.63, 7.3, 29.31], [-3.6, 7.34, 30.39], [-0.07, 7.49, 30.88], [-5.21, 7.06, 28.84], [-0.83, 12.03, 7.59], [-2.6, 5.8, 7.05], [-0.94, 2.55, 7.52], [5.19, 7.77, 7.93], [3.02, 7.7, 8.55], [0.07, 14.08, 8.2], [-4.24, 5.46, 8.72], [0.98, 9.09, 8.55], [3.4, 10.52, 9.15], [0.57, 11.35, 9.18], [-1.71, 3.53, 9.93], [-2.08, 5.69, 10.06], [5.67, 8.6, 10.23], [3.5, 8.23, 10.6], [0.06, 13.63, 10.43], [1.33, 8.72, 10.84], [-4.97, 5.86, 10.91], [1.81, 10.88, 11.31], [-0.4, 3.94, 11.96], [-3.25, 3.26, 11.98], [-0.83, 1.78, 12.38], [-2.65, 5.43, 12.3], [-0.36, 6.83, 12.68], [3.96, 7.56, 12.68], [1.8, 7.19, 13.22], [1.44, 9.35, 13.76], [2.16, 12.23, 13.76], [0.0, 11.69, 14.12], [3.6, 9.89, 14.12], [-2.16, 5.03, 14.48], [-1.44, 2.16, 14.48], [5.4, 7.19, 15.02], [3.24, 7.56, 15.56], [0.36, 14.03, 15.56], [-4.5, 5.4, 15.92], [0.9, 8.99, 15.92], [3.24, 10.43, 16.28], [0.36, 11.15, 16.28], [-1.8, 3.6, 16.82], [-2.16, 5.76, 17.36], [5.76, 8.63, 17.36], [3.6, 8.09, 17.72], [0.0, 13.49, 17.72], [1.44, 8.63, 18.08], [-5.03, 5.76, 18.08], [1.8, 10.79, 18.62], [-0.36, 3.96, 19.16], [3.96, 10.43, 19.16], [-0.9, 1.8, 19.52], [-2.7, 5.4, 19.52], [-0.36, 6.83, 19.88], [3.96, 7.56, 19.88], [1.8, 7.19, 20.42], [1.44, 9.35, 20.95], [2.16, 12.23, 20.95], [0.0, 11.69, 21.31], [3.6, 9.89, 21.31], [-2.16, 5.03, 21.68], [-1.44, 2.16, 21.68], [5.4, 7.19, 22.21], [3.24, 7.56, 22.75], [-6.83, 6.83, 22.75], [-4.5, 5.4, 23.11], [0.9, 8.99, 23.11], [3.24, 10.43, 23.47], [0.36, 11.15, 23.47], [-1.8, 3.6, 24.01], [-2.16, 5.76, 24.55], [5.76, 8.63, 24.55], [3.61, 8.1, 24.91], [-0.04, 13.52, 24.88], [1.47, 8.66, 25.32], [-5.11, 5.81, 25.29], [1.81, 10.86, 25.8], [-0.3, 3.93, 26.39], [-3.26, 3.26, 26.36], [-0.85, 1.81, 26.65], [-2.4, 5.33, 26.83], [-0.37, 6.91, 27.03], [3.94, 7.5, 27.07], [1.81, 7.05, 27.33], [1.5, 8.95, 28.49], [1.99, 12.06, 28.18], [0.01, 11.14, 28.86], [3.49, 9.73, 28.42], [-1.74, 5.12, 28.94], [-1.52, 2.2, 28.74], [5.6, 7.2, 29.14], [3.68, 7.3, 30.3], [0.04, 14.25, 30.5], [1.89, 8.38, 30.73], [1.83, 7.26, 50.62], [5.23, 7.28, 50.62], [6.69, 7.06, 49.47], [0.36, 7.48, 49.47], [-3.67, 7.27, 49.1], [3.53, 7.27, 49.6], [-1.61, 6.87, 48.9], [3.59, 5.33, 48.6], [3.46, 9.21, 48.6], [-5.73, 7.66, 48.9], [0.02, 9.22, 48.58], [-0.16, 12.51, 48.58], [5.4, 7.35, 47.95], [-3.48, 8.86, 48.02], [1.65, 7.19, 47.95], [-3.86, 5.68, 48.02], [1.78, 9.16, 47.44], [5.28, 5.37, 47.44], [-5.39, 8.94, 47.24], [-1.95, 5.6, 47.24], [1.38, 12.83, 47.32], [2.18, 5.43, 47.23], [-1.52, 8.9, 47.32], [4.88, 9.11, 47.23], [-1.93, 10.71, 46.45], [-0.17, 1.87, 46.51], [1.79, 11.03, 46.45], [0.02, 5.48, 46.51], [-5.19, 7.36, 46.07], [-2.15, 7.18, 46.07], [3.35, 8.76, 45.98], [3.7, 5.78, 45.98], [-2.13, 3.78, 46.16], [-0.16, 12.86, 45.88], [0.02, 8.87, 45.88], [1.99, 3.56, 46.16], [-0.07, 3.67, 45.4], [-0.07, 10.87, 45.27], [3.82, 3.92, 44.95], [-0.3, 7.03, 44.95], [3.23, 10.62, 44.95], [0.16, 0.32, 44.95], [3.53, 7.27, 44.54], [-3.67, 7.27, 44.58], [5.56, 7.15, 43.96], [-3.55, 5.23, 43.96], [-3.79, 9.31, 43.96], [1.49, 7.39, 43.96], [1.41, 10.77, 43.82], [-1.56, 10.96, 43.82], [0.03, 2.19, 43.82], [-0.18, 5.16, 43.82], [-1.81, 7.4, 43.43], [3.66, 9.12, 43.43], [-5.53, 7.14, 43.43], [3.39, 5.41, 43.43], [1.73, 1.87, 42.57], [-1.87, 5.47, 42.57], [1.72, 9.07, 42.57], [5.32, 5.47, 42.57], [1.48, 5.72, 42.57], [-5.22, 5.22, 42.57], [-1.62, 1.63, 42.57], [-2.12, 9.32, 42.57], [-1.93, 3.54, 41.71], [-0.21, 9.01, 41.71], [1.78, 3.8, 41.71], [0.06, 12.72, 41.71], [2.04, 7.36, 41.32], [5.01, 7.17, 41.32], [-3.77, 8.76, 41.32], [-3.57, 5.78, 41.32], [-2.11, 10.99, 41.18], [-0.19, 5.71, 41.18], [0.05, 1.63, 41.18], [1.96, 10.74, 41.18], [-0.07, 10.87, 40.53], [-0.07, 3.67, 40.53], [-3.41, 3.93, 40.18], [6.86, 7.01, 40.18], [3.27, 3.41, 40.18], [0.19, 7.53, 40.18], [-3.67, 7.27, 39.84], [3.52, 7.27, 39.83], [-1.64, 7.15, 39.19], [3.65, 5.23, 39.19], [3.4, 9.31, 39.19], [-5.7, 7.39, 39.19], [1.41, 3.58, 39.05], [-1.56, 3.77, 39.05], [0.03, 9.38, 39.05], [-0.18, 12.35, 39.05], [5.38, 7.4, 38.66], [-3.53, 9.12, 38.66], [1.67, 7.14, 38.66], [-3.8, 5.41, 38.66], [1.73, 9.07, 37.8], [5.32, 5.47, 37.8], [1.72, 1.87, 37.8], [-1.87, 5.47, 37.8], [-5.72, 5.72, 37.8], [1.98, 5.22, 37.8], [-1.62, 8.82, 37.8], [-2.12, 2.12, 37.8], [-1.93, 10.73, 36.94], [-0.21, 1.82, 36.94], [1.78, 11.0, 36.94], [0.06, 5.53, 36.94], [-5.15, 7.36, 36.55], [-2.18, 7.17, 36.55], [3.42, 8.76, 36.54], [3.63, 5.78, 36.54], [-2.11, 3.8, 36.41], [-0.19, 12.9, 36.41], [0.05, 8.83, 36.41], [1.96, 3.55, 36.41], [-0.08, 3.67, 35.78], [-0.04, 10.87, 35.76], [3.79, 3.93, 35.45], [-0.34, 7.03, 35.41], [3.26, 10.61, 35.4], [0.2, 0.33, 35.42], [3.52, 7.28, 35.02], [-3.66, 7.29, 35.09], [5.56, 7.12, 34.35], [-3.57, 5.28, 34.44], [-3.8, 9.31, 34.44], [1.5, 7.39, 34.25], [1.41, 10.81, 34.3], [-1.56, 10.99, 34.28], [0.12, 2.15, 34.34], [-0.12, 5.19, 34.37], [-1.81, 7.44, 33.92], [3.65, 9.13, 33.93], [-5.53, 7.15, 33.9], [3.39, 5.37, 33.9], [1.72, 1.86, 33.06], [-1.94, 5.47, 33.05], [1.73, 9.09, 32.93], [-1.85, 12.64, 33.04], [1.44, 5.58, 33.16], [-5.17, 5.29, 33.05], [-1.61, 1.68, 33.11], [-2.15, 9.34, 33.07], [-1.63, 3.57, 32.69], [-0.32, 9.09, 32.23], [1.73, 3.78, 32.15], [0.03, 12.79, 32.02], [-3.76, 8.85, 31.77], [-3.56, 5.85, 31.77], [-2.1, 11.07, 31.6], [-0.16, 5.72, 31.8], [0.14, 1.59, 31.61], [1.91, 10.9, 31.79], [-0.0, 10.9, 31.08], [-0.12, 3.69, 31.14], [3.36, 10.3, 30.57], [3.29, 3.49, 30.75], [3.29, 5.38, 29.92], [-1.96, 3.6, 30.26]], "largest_force_eV_per_A": 0.072}, "notes_on_the_results": {"warnings": ["Alone, the slab of Sc₄C₃ has states deep in its gap, as a face that isn't fully reconstructed does. Its bare levels, the dipole and the work may therefore be far from a real surface's, and so may the line-up where the crystals hardly bond.", "Sc₂O₃'s bare levels, and so the dipole, are those of its partly filled plane, and may be far from a real surface's. So may the line-up, where the crystals hardly bond.", "The joined cell has rearranged, moving an atom of C in Sc₄C₃ by 2.7 Å and an atom of O in Sc₂O₃ by 2.6 Å, and another search could end elsewhere.", "The crystals have begun to react or mix, and the values include that. These atoms have lost at least half of their shortest bonds to their own crystal, and are bonded to the other: 1 Sc of Sc₂O₃ (from O to C) and 1 O of Sc₂O₃ (from Sc to Sc).", "Alone, the slab of Sc₄C₃ has rearranged, moving an atom of C by 2.2 Å. Its bare levels are that slab's, and the work is measured against it."]}, "run_times": ["structure search with the learned potential PET-MAD and D3 (342 atoms): 1,908 s on 16 vCPUs (AMD EPYC).", "r²SCAN+rVV10 potentials and edges of a bulk crystal in our DFT code, 2 runs (14 to 40 atoms): 10 to 11 s each on 16 vCPUs (Intel Xeon).", "HSE06 band edges of a bulk crystal in our DFT code (14 atoms): 14 s on 16 vCPUs (AMD EPYC).", "HSE06 band edges of a bulk crystal in our DFT code (40 atoms): 41 s on 60 vCPUs (AMD EPYC).", "r²SCAN+rVV10 relaxation of a slab in our DFT code, 6 runs (160 to 342 atoms): 105 to 3,927 s each on 16 vCPUs (AMD EPYC, Intel Xeon).", "r²SCAN+rVV10 single point of a slab in our DFT code, 5 runs (160 to 342 atoms): 62 to 610 s each on 16 vCPUs (AMD EPYC, Intel Xeon)."]}